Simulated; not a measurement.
{"property": "cleavage with guests", "host": "MoSi2", "host_structure": "C11b", "plane": "(0 0 1)", "guest": "Se on Si sites", "coverage": "2.44 per nm², which is 1 in 4 of the plane's own cells", "series": ["The cleavage of C11b MoSi2 on (0 0 1), with guests on Si sites, 1 in 4 cells", "The cleavage of C11b MoSi2 on (0 0 1), with Se on Si sites"], "definition": "The guests lie in an ordered sheet at the cut. The work of separation is the energy to part the crystal at a cut, per unit area, and so is the sum of the two new faces' energies. The rigid one moves the two sides apart with no atom relaxed, and the traction is its slope with the opening. The relaxed work's change for each guest is the guest's energy on the new face less that in the crystal, which is the segregation energy in Rice and Wang's theory of embrittlement. A negative one weakens the crystal. The number of guests is fixed, as in a fast fracture, and every cell is neutral. The relaxed work takes them from their lowest form in the crystal to their lowest on a face, and the rigid one parts the crystal as it has relaxed around them. The rigid values are those of one cut. The cut one layer further along, or one that leaves the guests on the other half, can be weaker. Other defects of the same atoms in the crystal, such as an interstitial guest beside a vacancy, weren't searched, and may be lower. The z axis is the plane's normal, so a slab's upper face is (0 0 1).", "method": "r²SCAN in VASP 6.6.1 (a patched build), on 36 sites that are 11.7 Å thick, in a cell of 6.40 × 6.40 Å, with about 12.5 Å of vacuum once they're apart. The learned potential PET-MAD ranked the plane's cuts, of which r²SCAN's lowest was taken, and searched the clean faces for a reconstruction in this cell. It then relaxed the guest from the faces' outermost Si sites, and from each sort of Si site in the crystal, in 22 relaxations. r²SCAN relaxed the lowest forms, and every value and structure here is DFT's. In the crystal the plane's lattice and the cell's lean were held, and its height relaxed on the coarser mesh, so the traction at no opening isn't quite zero. The guest was given no moment of its own in its relaxations. In the guest's relaxations, the host's own atoms were given moments only on a face whose clean form has some. Proposed forms in which a layer peels off were left out, since in a metastable crystal they begin another phase. So were clean faces on which the search's heat or hard shakes had put an atom on another element's site, or sunk one metal below another, which takes diffusion. The slab's middle, with 12 of its atoms, was held as in the crystal. The rest was relaxed on 16 k-points, and the energy is on 49 k-points, with Methfessel–Paxton smearing of 0.2 eV and, where its faces differ, a dipole correction. A relaxation had that only if the slab has a gap and its two vacuum levels differ by over 1 eV. The closed cell has the same points in the plane, and its cut was opened by lengthening its third vector, with fewer points along that as it opens, which can move the curve's tail by up to 3% of the work. All values are from plane waves to 600 eV and the PAW datasets Mo_sv_GW, Si and Se_GW. Stresses were corrected for the basis's Pulay stress. Moments, parallel on each face, were tried on any d elements among the atoms that lose bonds. A magnetic state is given if it's over 4 meV lower, so where moments are just setting in, a traction can be too high by a few per cent of the peak. PBEsol, RPBE and r²SCAN+rVV10 repeated the key energies, and the traction at r²SCAN's peak, as single points on its structures, strained to their own lattices, but for r²SCAN+rVV10, which is on r²SCAN's. The other functionals had the starting moments of r²SCAN's magnetic states, and tried no others. Bader's charges are from critic2. Neighbours are listed out to 3.14 Å, or to 1.22 times the nearest one's distance if that is more, and gaps are those on the k-mesh. There is no spin–orbit coupling, zero-point motion or temperature.", "known_errors": "Values of this sort haven't been checked against measurements. In a few tests, a finer k-mesh, a thicker slab or single points in a second code, our DFT code, moved a guest's change in the relaxed work by about 0.01 eV, or under 1% of its cell's work. A harder search of 9 random cases moved none by over 0.01 eV. Those forms are included, but a face, or a guest on a site, may have a lower one too. The changes in the rigid work and the traction depend far more on the guest's form, and on how it lies to the cut: with N in AlN, two equally low forms give the first as 0.0 and −1.0 eV. ", "change_in_the_relaxed_work_eV_per_guest": {"r2SCAN": -2.93, "PBEsol": -2.7, "RPBE": -2.76, "r2SCAN+rVV10": -2.91}, "agreement_on_that_change": "The methods agree on the sign. They span 0.23 eV, or 8% of their mean size.", "change_in_the_relaxed_work_percent": {"r2SCAN": -23.2, "PBEsol": -20.1, "RPBE": -24.4, "r2SCAN+rVV10": -20.7}, "change_in_the_rigid_work_eV_per_guest": {"r2SCAN": -2.77, "PBEsol": -2.54, "RPBE": -2.57, "r2SCAN+rVV10": -2.75}, "change_in_the_peak_traction_percent": {"r2SCAN": -16.1, "PBEsol": -14.3, "RPBE": -16.3, "r2SCAN+rVV10": -15.5}, "agreement_on_the_traction's_change": "The methods agree on the sign. They span 2 percentage points, or 13% of their mean size.", "relaxed_work_of_separation_J_per_m2": {"with_guests": {"r2SCAN": 3.78, "PBEsol": 4.21, "RPBE": 3.29, "r2SCAN+rVV10": 4.34}, "clean": {"r2SCAN": 4.93, "PBEsol": 5.27, "RPBE": 4.35, "r2SCAN+rVV10": 5.48}}, "peak_traction_GPa": {"with_guests": {"r2SCAN": 29.7, "PBEsol": 30.7, "RPBE": 26.9, "r2SCAN+rVV10": 30.7}, "clean": {"r2SCAN": 35.4, "PBEsol": 35.8, "RPBE": 32.2, "r2SCAN+rVV10": 36.3}}, "cut": {"bonds_broken_in_the_cell": "8 Mo–Si of 2.62 Å, 16 Si–Si of 2.63 Å", "outermost_atoms": "4 Si on both faces", "gap_between_its_atomic_planes_ang": 1.33}, "perfect_crystal_r2SCAN": {"space_group": "I4/mmm (139)", "conventional_cell_to_which_the_indices_refer": {"a_ang": 3.202, "c_ang": 7.817}, "atoms": [{"element": "Si", "neighbours_ang": "1 Si at 2.575, 4 Mo at 2.605, 1 Mo at 2.621, 4 Si at 2.628", "bader_charge_e": -0.05}, {"element": "Mo", "neighbours_ang": "8 Si at 2.605, 2 Si at 2.621", "bader_charge_e": 0.09}]}, "guest_in_the_crystal_r2SCAN": {"distance_from_the_cut's_middle_ang": 0.69, "neighbours_ang": "4 Mo at 2.617, 1 Mo at 2.628, 1 Si at 2.689, 4 Si at 2.711", "bader_charge_e": -0.64, "expansion_along_the_normal_ang": 0.05, "starts_on_the_coarser_mesh": [{"start": "one of the search's", "ended": "as the one given"}], "structure": {"cell_ang": [[6.404, 0.0, 0.0], [0.0, 6.404, 0.0], [-1.601, -1.601, 11.781]], "atoms_ang": ["Si 0.053 0.053 0.707", "Mo 1.601 -1.600 1.964", "Si -0.011 -0.011 3.274", "Si 1.600 -1.600 4.596", "Mo 3.202 -3.202 5.882", "Si 1.594 -1.595 7.176", "Si 3.202 -3.202 8.427", "Mo 4.807 -4.805 9.813", "Si 0.053 3.150 0.707", "Mo 1.601 1.601 1.988", "Si -0.012 3.213 3.274", "Si 1.601 1.601 4.598", "Mo 3.201 -0.002 5.888", "Si 1.594 1.594 7.177", "Si 3.201 0.001 8.504", "Mo 4.806 -1.598 9.811", "Si 3.202 -0.001 11.116", "Si 3.150 0.053 0.707", "Mo 4.804 -1.600 1.963", "Si 3.213 -0.012 3.274", "Si 4.805 -1.599 4.593", "Mo 6.403 -3.203 5.888", "Si 4.810 -1.594 7.176", "Si 6.405 -3.203 8.504", "Mo 7.999 -4.809 9.813", "Si 6.403 -3.202 11.116", "Si 3.150 3.150 0.706", "Mo 4.804 1.601 1.964", "Si 3.213 3.213 3.269", "Si 4.804 1.600 4.596", "Mo 6.404 0.000 5.883", "Si 4.809 1.594 7.176", "Si 6.404 0.000 8.501", "Mo 8.004 -1.597 9.813", "Si 6.404 0.000 11.089", "Se 3.201 -3.203 11.116"]}}, "guest_on_a_face_r2SCAN": {"face": "upper", "height_over_the_host's_outermost_atom_ang": 0.29, "neighbours_ang": "4 Mo at 2.683, 1 Si at 2.830, 4 Si at 3.215", "bader_charge_e": -0.53, "work_function_eV": {"upper_face": 4.49, "lower_face": 4.6}, "starts_on_the_coarser_mesh": [{"start": "one of the search's", "ended": "as the one given"}], "structure": {"cell_ang": [[6.404, 0.0, 0.0], [0.0, 6.404, 0.0], [0.0, 0.0, 22.9]], "atoms_ang": ["Si 0.001 0.000 6.355", "Mo 1.602 -1.602 7.573", "Si 0.001 0.000 8.847", "Si 1.602 -1.601 10.159", "Mo 3.203 -3.202 11.446", "Si 1.602 -1.601 12.734", "Si 3.203 -3.202 14.010", "Mo 4.774 -4.774 15.336", "Si 0.001 3.202 6.358", "Mo 1.602 1.601 7.573", "Si 0.001 3.202 8.846", "Si 1.602 1.601 10.159", "Mo 3.203 0.000 11.446", "Si 1.602 1.601 12.734", "Si 3.203 0.000 14.047", "Mo 4.774 -1.631 15.336", "Si 3.203 0.000 16.554", "Si 3.203 0.000 6.358", "Mo 4.804 -1.602 7.573", "Si 3.203 0.000 8.846", "Si 4.804 -1.601 10.159", "Mo 6.405 -3.202 11.446", "Si 4.804 -1.601 12.734", "Si 6.405 -3.202 14.047", "Mo 8.036 -4.774 15.336", "Si 6.405 -3.202 16.554", "Si 3.203 3.202 6.358", "Mo 4.804 1.601 7.573", "Si 3.203 3.202 8.844", "Si 4.804 1.601 10.159", "Mo 6.405 0.000 11.446", "Si 4.804 1.601 12.734", "Si 6.405 0.000 14.033", "Mo 8.036 -1.631 15.336", "Si 6.405 0.000 16.475", "Se 3.203 -3.202 16.840"]}}, "clean_slab_r2SCAN": {"work_function_eV": 4.6, "largest_move_from_the_crystal's_sites_ang": 0.11}, "rigid_opening_with_guests_r2SCAN": {"columns": ["opening_ang", "energy_J_per_m2", "traction_GPa"], "rows": ["0 | 0.0 | 0.02", "0.25 | 0.345 | 23.4", "0.45 | 0.884 | 29.2", "0.54 | 1.15 | 29.7", "0.65 | 1.474 | 28.9", "0.9 | 2.14 | 23.7", "1.4 | 3.066 | 13.3", "2.2 | 3.651 | 3.92", "apart | 3.955 | –"]}, "rigid_opening_clean_r2SCAN": {"columns": ["opening_ang", "energy_J_per_m2", "traction_GPa"], "rows": ["0 | 0.0 | 0.0", "0.25 | 0.401 | 27.4", "0.45 | 1.034 | 34.5", "0.58 | 1.489 | 35.4", "0.65 | 1.736 | 35.1", "0.9 | 2.577 | 31.8", "1.4 | 3.857 | 18.7", "2.2 | 4.687 | 5.09", "apart | 5.039 | –"]}, "run_times": ["r²SCAN relaxation of the crystal, in VASP (3 atoms): 440 s on 16 vCPUs (AMD EPYC).", "a search of cuts and their faces on the learned potential PET-MAD (9 atoms): 59 s on 16 vCPUs (Intel Xeon).", "r²SCAN relaxation of a slab, in VASP (9 atoms): 159 s on 16 vCPUs (Intel Xeon).", "r²SCAN trial of moments, in VASP (9 atoms): 284 s on 16 vCPUs (AMD EPYC).", "r²SCAN relaxation of a slab, from a shake, in VASP (9 atoms): 330 s on 16 vCPUs (AMD EPYC).", "a search of faces in a wider cell on the learned potential PET-MAD (36 atoms): 459 s on 16 vCPUs (AMD EPYC).", "r²SCAN relaxation of a slab, in VASP, 2 runs (36 atoms): 299 to 682 s each on 32 vCPUs (AMD EPYC, Intel Xeon).", "r²SCAN trial of moments, in VASP (36 atoms): 1,728 s on 32 vCPUs (AMD EPYC).", "r²SCAN relaxation of a slab, from a shake, in VASP (36 atoms): 1,895 s on 32 vCPUs (AMD EPYC).", "a search of a guest's sites on the learned potential PET-MAD (36 atoms): 105 s on 16 vCPUs (AMD EPYC).", "r²SCAN single point of the closed cell, in VASP, 3 runs (36 atoms): 225 to 803 s each on 32 vCPUs (AMD EPYC, Intel Xeon).", "r²SCAN single point of a slab, in VASP, 4 runs (36 atoms): 482 to 3,315 s each on 32 vCPUs (AMD EPYC, Intel Xeon).", "r²SCAN single point of a partly opened cut, in VASP, 14 runs (36 atoms): 410 to 891 s each on 32 vCPUs (AMD EPYC, Intel Xeon).", "PBEsol relaxation of the crystal, in VASP (3 atoms): 74 s on 16 vCPUs (AMD EPYC).", "PBEsol single point of the closed cell, in VASP, 2 runs (36 atoms): 348 to 378 s each on 32 vCPUs (AMD EPYC).", "PBEsol single point of a slab, in VASP, 4 runs (36 atoms): 273 to 598 s each on 32 vCPUs (AMD EPYC).", "PBEsol single point of a partly opened cut, in VASP, 2 runs (36 atoms): 374 to 552 s each on 32 vCPUs (AMD EPYC).", "RPBE relaxation of the crystal, in VASP (3 atoms): 117 s on 16 vCPUs (AMD EPYC).", "RPBE single point of the closed cell, in VASP, 2 runs (36 atoms): 337 to 481 s each on 32 vCPUs (AMD EPYC).", "RPBE single point of a slab, in VASP, 4 runs (36 atoms): 341 to 747 s each on 32 vCPUs (AMD EPYC).", "RPBE single point of a partly opened cut, in VASP, 2 runs (36 atoms): 376 to 479 s each on 32 vCPUs (AMD EPYC, Intel Xeon).", "r²SCAN+rVV10 single point of the closed cell, in VASP, 2 runs (36 atoms): 371 to 407 s each on 32 vCPUs (AMD EPYC).", "r²SCAN+rVV10 single point of a slab, in VASP, 4 runs (36 atoms): 496 to 1,018 s each on 32 vCPUs (AMD EPYC, Intel Xeon).", "r²SCAN+rVV10 single point of a partly opened cut, in VASP, 2 runs (36 atoms): 510 to 942 s each on 32 vCPUs (AMD EPYC).", "r²SCAN relaxation of the crystal with its guest, in VASP (36 atoms): 651 s on 32 vCPUs (AMD EPYC)."]}